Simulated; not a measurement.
{"series": "Diffusion of In along the Σ11 (113)[1-10] symmetric tilt boundary of metals", "what_changes": "the host", "about": "These values are gathered from the members' own records, and the series may have further members that aren't given here. A pair of members is compared in the methods that have both. The methods disagree on it if two put it in opposite orders, each by more than any stated margin, and it's otherwise too close to tell if one is within that margin. Signs are counted likewise. A percentage is null where the mean size is within the margin. Agreement between methods doesn't show that they're right.", "quantities": [{"quantity": "activation energy in the easiest direction, in eV", "methods_and_checks": ["r²SCAN forms and saddles in the DFT code, from a learned potential's search, with the other methods as single points on those structures, scaled to their own lattices. They're at 0 K, with one defect in a small periodic cell. Each activation energy counts from the lowest state in its own cell, so a boundary that binds the mover can have a higher one than the crystal and still carry more. H, B, C, N and O were made to travel only as interstitials. This sort missed its lab check, of activation energies in metals. Differences between guests in one metal were off by 0.41 eV, or 148% of their measured size. Differences between metals' self-diffusion were off by 0.50 eV, or 54% of their measured size. Most guests' measurements are of the triple product, which includes segregation, and were compared with the route's top over the guest in the perfect crystal. The median of three of our higher-energy boundaries stood for a polycrystal. Each was taken in its easiest direction, though a real polycrystal needs the harder ones too."], "members": [{"member": "Cu (fcc)", "r²SCAN": 1.35, "PBEsol": 1.43, "RPBE": 1.15}, {"member": "Rh (fcc)", "r²SCAN": 2.45, "PBEsol": 2.68, "RPBE": 2.26}, {"member": "Ir (fcc)", "r²SCAN": 2.71, "PBEsol": 2.95, "RPBE": 2.55}], "agreement": {"margin": 0.05, "all methods": {"on_each_member's_sign": {"agree": 3, "disagree": 0}, "on_each_pair's_order": {"agree": 3, "disagree": 0}}, "PBEsol against r²SCAN": {"on_each_member's_sign": {"agree": 3, "disagree": 0}, "on_each_pair's_order": {"agree": 3, "disagree": 0}, "mean_difference": 0.183, "mean_absolute_difference_as_percent_of_the_mean_size": 8.4, "mean_absolute_difference_in_changes_between_members_as_percent_of_their_mean_size": 11.8}, "RPBE against r²SCAN": {"on_each_member's_sign": {"agree": 3, "disagree": 0}, "on_each_pair's_order": {"agree": 3, "disagree": 0}, "mean_difference": -0.183, "mean_absolute_difference_as_percent_of_the_mean_size": 8.4, "mean_absolute_difference_in_changes_between_members_as_percent_of_their_mean_size": 2.9}}}, {"quantity": "segregation energy of the lowest state, in eV (negative where it's bound)", "methods_and_checks": ["r²SCAN forms and saddles in the DFT code, from a learned potential's search, with the other methods as single points on those structures, scaled to their own lattices. They're at 0 K, with one defect in a small periodic cell. Each activation energy counts from the lowest state in its own cell, so a boundary that binds the mover can have a higher one than the crystal and still carry more. H, B, C, N and O were made to travel only as interstitials. This sort missed its lab check, of activation energies in metals. Differences between guests in one metal were off by 0.41 eV, or 148% of their measured size. Differences between metals' self-diffusion were off by 0.50 eV, or 54% of their measured size. Most guests' measurements are of the triple product, which includes segregation, and were compared with the route's top over the guest in the perfect crystal. The median of three of our higher-energy boundaries stood for a polycrystal. Each was taken in its easiest direction, though a real polycrystal needs the harder ones too."], "members": [{"member": "Cu (fcc)", "r²SCAN": -0.38, "PBEsol": -0.39, "RPBE": -0.31}, {"member": "Rh (fcc)", "r²SCAN": -0.35, "PBEsol": -0.38, "RPBE": -0.34}, {"member": "Ir (fcc)", "r²SCAN": -0.46, "PBEsol": -0.49, "RPBE": -0.46}], "agreement": {"margin": 0.05, "all methods": {"on_each_member's_sign": {"agree": 3, "disagree": 0}, "on_each_pair's_order": {"agree": 2, "disagree": 0, "too_close_to_tell": 1}}, "PBEsol against r²SCAN": {"on_each_member's_sign": {"agree": 3, "disagree": 0}, "on_each_pair's_order": {"agree": 2, "disagree": 0, "too_close_to_tell": 1}, "mean_difference": -0.0233, "mean_absolute_difference_as_percent_of_the_mean_size": 5.9, "mean_absolute_difference_in_changes_between_members_as_percent_of_their_mean_size": 18.2}, "RPBE against r²SCAN": {"on_each_member's_sign": {"agree": 3, "disagree": 0}, "on_each_pair's_order": {"agree": 2, "disagree": 0, "too_close_to_tell": 1}, "mean_difference": 0.0267, "mean_absolute_difference_as_percent_of_the_mean_size": 6.7, "mean_absolute_difference_in_changes_between_members_as_percent_of_their_mean_size": 63.6}}}, {"quantity": "activation energy in the easiest direction less the perfect crystal's, in eV", "methods_and_checks": ["r²SCAN forms and saddles in the DFT code, from a learned potential's search, with the other methods as single points on those structures, scaled to their own lattices. They're at 0 K, with one defect in a small periodic cell. Each activation energy counts from the lowest state in its own cell, so a boundary that binds the mover can have a higher one than the crystal and still carry more. H, B, C, N and O were made to travel only as interstitials. This sort missed its lab check, of activation energies in metals. Differences between guests in one metal were off by 0.41 eV, or 148% of their measured size. Differences between metals' self-diffusion were off by 0.50 eV, or 54% of their measured size. Most guests' measurements are of the triple product, which includes segregation, and were compared with the route's top over the guest in the perfect crystal. The median of three of our higher-energy boundaries stood for a polycrystal. Each was taken in its easiest direction, though a real polycrystal needs the harder ones too."], "members": [{"member": "Cu (fcc)", "r²SCAN": -0.35, "PBEsol": -0.36, "RPBE": -0.32}, {"member": "Rh (fcc)", "r²SCAN": -0.98, "PBEsol": -1.08, "RPBE": -0.9}, {"member": "Ir (fcc)", "r²SCAN": -1.23, "PBEsol": -1.32, "RPBE": -1.12}], "agreement": {"margin": 0.05, "all methods": {"on_each_member's_sign": {"agree": 3, "disagree": 0}, "on_each_pair's_order": {"agree": 3, "disagree": 0}}, "PBEsol against r²SCAN": {"on_each_member's_sign": {"agree": 3, "disagree": 0}, "on_each_pair's_order": {"agree": 3, "disagree": 0}, "mean_difference": -0.0667, "mean_absolute_difference_as_percent_of_the_mean_size": 7.8, "mean_absolute_difference_in_changes_between_members_as_percent_of_their_mean_size": 10.2}, "RPBE against r²SCAN": {"on_each_member's_sign": {"agree": 3, "disagree": 0}, "on_each_pair's_order": {"agree": 3, "disagree": 0}, "mean_difference": 0.0733, "mean_absolute_difference_as_percent_of_the_mean_size": 8.6, "mean_absolute_difference_in_changes_between_members_as_percent_of_their_mean_size": 9.1}}}, {"quantity": "activation energy of that mover's dilute flux in the easiest direction less the perfect crystal's, in eV (with the segregation energy counted)", "methods_and_checks": ["r²SCAN forms and saddles in the DFT code, from a learned potential's search, with the other methods as single points on those structures, scaled to their own lattices. They're at 0 K, with one defect in a small periodic cell. Each activation energy counts from the lowest state in its own cell, so a boundary that binds the mover can have a higher one than the crystal and still carry more. H, B, C, N and O were made to travel only as interstitials. This sort missed its lab check, of activation energies in metals. Differences between guests in one metal were off by 0.41 eV, or 148% of their measured size. Differences between metals' self-diffusion were off by 0.50 eV, or 54% of their measured size. Most guests' measurements are of the triple product, which includes segregation, and were compared with the route's top over the guest in the perfect crystal. The median of three of our higher-energy boundaries stood for a polycrystal. Each was taken in its easiest direction, though a real polycrystal needs the harder ones too."], "members": [{"member": "Cu (fcc)", "r²SCAN": -0.73, "PBEsol": -0.75, "RPBE": -0.62}, {"member": "Rh (fcc)", "r²SCAN": -1.33, "PBEsol": -1.46, "RPBE": -1.24}, {"member": "Ir (fcc)", "r²SCAN": -1.69, "PBEsol": -1.81, "RPBE": -1.58}], "agreement": {"margin": 0.05, "all methods": {"on_each_member's_sign": {"agree": 3, "disagree": 0}, "on_each_pair's_order": {"agree": 3, "disagree": 0}}, "PBEsol against r²SCAN": {"on_each_member's_sign": {"agree": 3, "disagree": 0}, "on_each_pair's_order": {"agree": 3, "disagree": 0}, "mean_difference": -0.09, "mean_absolute_difference_as_percent_of_the_mean_size": 7.2, "mean_absolute_difference_in_changes_between_members_as_percent_of_their_mean_size": 11.5}, "RPBE against r²SCAN": {"on_each_member's_sign": {"agree": 3, "disagree": 0}, "on_each_pair's_order": {"agree": 3, "disagree": 0}, "mean_difference": 0.103, "mean_absolute_difference_as_percent_of_the_mean_size": 8.3, "mean_absolute_difference_in_changes_between_members_as_percent_of_their_mean_size": 2.1}}}]}